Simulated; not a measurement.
{"series": "Pairs of an interstitial H with a defect on a site of O in zircon-type ZrSiO4, at the charge -1", "what_changes": "the partner", "about": "These values are gathered from the members' own records, and the series may have further members that aren't given here. A pair of members is compared in the methods that have both. The methods disagree on it if two put it in opposite orders, each by more than any stated margin, and it's otherwise too close to tell if one is within that margin. Signs are counted likewise. A percentage is null where the mean size is within the margin. Agreement between methods doesn't show that they're right.", "quantities": [{"quantity": "the relaxation volume with the Fermi level tied to the valence band's edge, in Å³", "methods_and_checks": ["Plane-wave PAW DFT, from supercells' stresses, with each method on its own lattice. Against measurements, and as a share of their mean size, HSE06 missed the volumes of 12 dopants in Si, Ge, GaAs and diamond by 20% on average, the pressure shifts of 16 levels in Si, Ge, GaAs and InP by 19%, and the traceless dipoles of 6 defects in Si and diamond by 26%, with every clear sign right. Most of those levels' shifts are largely the band's own. No other host was checked, and so no oxide or nitride."], "members": [{"member": "F on a site of O", "HSE06": 6.5, "DD-r²SCAN": 6.2, "r²SCAN": 5.8}, {"member": "a vacancy of O", "HSE06": -1.0, "DD-r²SCAN": -1.2, "r²SCAN": -1.0}], "agreement": {"margin": 0.7, "all methods": {"on_each_member's_sign": {"agree": 2, "disagree": 0}, "on_each_pair's_order": {"agree": 1, "disagree": 0}}, "DD-r²SCAN against HSE06": {"on_each_member's_sign": {"agree": 2, "disagree": 0}, "on_each_pair's_order": {"agree": 1, "disagree": 0}, "mean_difference": -0.25, "mean_absolute_difference_as_percent_of_the_mean_size": 6.7, "mean_absolute_difference_in_changes_between_members_as_percent_of_their_mean_size": 1.3}, "r²SCAN against HSE06": {"on_each_member's_sign": {"agree": 2, "disagree": 0}, "on_each_pair's_order": {"agree": 1, "disagree": 0}, "mean_difference": -0.35, "mean_absolute_difference_as_percent_of_the_mean_size": 9.3, "mean_absolute_difference_in_changes_between_members_as_percent_of_their_mean_size": 9.3}}}]}